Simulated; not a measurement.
{"interface": "coincidence interface of Cu(111) with Ti(0001)", "series": ["Clean interfaces of Cu(111) with liners and caps", "Clean interfaces of conductors with Ti(0001)"], "method": "Plane-wave PAW r²SCAN in our DFT code, at 0 K, with a smooth cutoff centred on 450 eV. The cell is a superlattice of 120 atoms and 66 Å², with no vacuum. The wire, Cu, has its own lattice, and its partner is strained to fit. The atoms and the period were relaxed with 3×3 k-points in the plane and 0.25 eV of Gaussian smearing. The works are from single points with 5×5 k-points and 0.2 eV, extrapolated to no smearing, each with a search for lower electronic states, magnetic ones included. The superlattice's k-points are staggered along z on purpose, for which our DFT code can warn of an asymmetric mesh. A parted cell has 13 Å of vacuum and a dipole correction, and was shaken and relaxed, with the atoms at the superlattice's second interface held. No reconstruction of a bare face was searched for. r²SCAN+rVV10, PBEsol and RPBE are single points on those structures, scaled to their own volumes of Cu.", "search": "The learned potentials PET-MAD-XS and PET-MAD proposed forms of a slab, in two independent searches. They made 42 relaxations and 96 short anneals, over translations of one crystal and over the number of Cu atoms at the interface. DFT's low forms then had 20 anneals of 20 ps on another learned potential. The orientation and the partner's termination were chosen, and not searched. The interface was kept sharp, so mixing and reaction weren't tried. r²SCAN relaxed 17 of the forms. The lowest (on the finer mesh, where several were close), or a more symmetric one within 0.03 eV of it, was closed into the superlattice, whose second interface is as cut. That was relaxed again when shaken, and with the potential's likeliest vacancies and extra Cu atoms. Nothing there was over 0.05 eV lower.", "known_errors": "On the same structures of nine interfaces with small repeats and no magnetic metal, two of them with compound wires, VASP's r²SCAN (with rVV10 for one), on other k-points, gave works of separation within 0.05 J/m², and within 1.4%, of our DFT code's. In 12 interfaces with elemental wires that were drawn at random, and in five on SiO2, further anneals of twice the length, from another seed, found no form over 0.05 eV lower. No conductor's thickness was tested. A real liner is often amorphous, off its formula, oxidised or mixed with the wire, and a small cell has no widely spaced misfit dislocations.", "lab_check": "This sort missed its lab check, of works of adhesion. Differences between pairs were off by 1.35 J/m², or 143% of their measured size. Ours was the weakest of the one to three interfaces that we calculated for a pair. Those are at 0 K, and their bare faces can be far more reactive than real ones, while most measurements were made hot.", "doubts": ["Some of these results are doubtful; see the notes after them."], "works": {"about": "The work of adhesion parts the two materials, and leaves a perfect face of Cu. It's also the work of separation. The last work parts the wire itself, and leaves its 12 nearest atoms in the cell on the partner, in the nearest minimum.", "work_of_adhesion_J_m2": {"r²SCAN": 3.37, "r²SCAN+rVV10": 3.89, "PBEsol": 3.64, "RPBE": 2.74}, "work_of_parting_within_the_wire_J_m2": {"r²SCAN": 2.93, "r²SCAN+rVV10": 3.5, "PBEsol": 3.06, "RPBE": 2.06}, "weaker_cut_by_the_works_of_separation_and_of_parting": {"within the wire": ["r²SCAN", "r²SCAN+rVV10", "PBEsol", "RPBE"]}}, "r²SCAN": {"surface_cells_of_wire_and_partner": [4, 3], "angle_between_their_shortest_lattice_vectors_deg": 30.0, "wire_strain_percent": 0, "partner_principal_strains_percent": [-0.6, -0.6], "wire_thickness_A": 14.7, "partner_thickness_A": 9.2, "wire_atoms_in_a_full_layer": 12, "wire_atoms_added_at_the_interface": 0, "wires_outer_layers": [{"atoms": 12, "spacing_from_the_partners_first_layer_A": 2.27}], "pairs_across_the_interface": {"Cu-Ti": {"shortest_A": 2.49, "within_3.5_A": {"pairs_per_nm2": 54.2, "mean_A": 2.88}}}, "layers": {"the wire's first layer": {"Cu": {"atoms": 12, "range_of_heights_A": 0.08}}, "the partner's first layer": {"Ti": {"atoms": 9, "range_of_heights_A": 0.0}}, "the wire's middle": {"Cu": {"atoms": 12}}, "the partner's middle": {"Ti": {"atoms": 18}}}, "work_functions_of_the_bare_faces_eV": {"wire": 4.85, "partner, as strained": 4.02}, "sum_of_the_sizes_of_the_atoms_moments_muB": {"joined": 0.0, "parted between the materials": 17.4, "parted within the wire": 1.8}, "with_more_or_fewer_of_the_wires_atoms": {"about": "These are on the relaxations' mesh, with atoms taken from or given to bulk Cu. The search's slabs have only about 8 Å of the wire, with a free face, and could slide and rebuild. The defects began in the wire's first two layers, and were relaxed with the period and the second interface held, so the two can differ.", "lowest_formation_energy_found_in_the_superlattice_eV": {"vacancy": 0.73}, "lowest_slab_found_by_atoms_added_eV": {"-3": 0.85, "-2": 0.71, "-1": 0.47, "0": 0.0, "+1": 1.32}}}, "structure": {"about": "The superlattice's repeat, relaxed in r²SCAN, in Å. The interface is at z = 11.95, with the wire below it, and x is the wire's [-101].", "cell": [[5.056, 0.0, 0.0], [-2.528, 4.379, 0.0], [0.0, 0.0, 23.902]], "atoms": ["Cu -0.795 1.485 0.443", "Cu 1.733 1.504 0.484", "Cu 0.485 3.665 0.484", "Cu -2.076 3.665 0.484", "Cu 2.999 0.756 2.532", "Cu -0.795 2.942 2.532", "Cu 0.467 0.756 2.532", "Cu 1.733 2.944 2.551", "Cu 1.733 0.025 4.596", "Cu 4.261 0.028 4.600", "Cu 2.999 2.213 4.600", "Cu 0.466 2.214 4.600", "Cu -2.058 3.671 6.659", "Cu 1.729 1.485 6.659", "Cu 0.470 3.677 6.659", "Cu -0.795 1.485 6.668", "Cu 1.733 2.944 8.721", "Cu -0.774 2.951 8.726", "Cu 0.464 0.733 8.726", "Cu 2.980 0.770 8.726", "Cu 0.525 2.121 10.799", "Cu 4.151 0.023 10.799", "Cu 3.050 2.311 10.799", "Cu 1.733 0.025 10.874", "Ti 2.548 1.446 13.084", "Ti 0.095 0.021 13.084", "Ti 0.027 2.987 13.084", "Ti -0.795 1.485 15.305", "Ti 1.733 2.944 15.311", "Ti 1.733 0.025 15.356", "Ti 2.572 1.478 17.744", "Ti 0.055 0.026 17.744", "Ti 0.043 2.951 17.744", "Ti -0.795 1.485 19.975", "Ti 1.733 2.944 19.976", "Ti 1.733 0.025 19.991", "Cu 0.474 2.211 22.222", "Cu 4.255 0.022 22.222", "Cu 2.997 2.221 22.222", "Cu 1.733 0.025 22.430"]}, "notes_on_the_results": {"doubts": ["For the parted cell our DFT code warned of lost_moment (in PBEsol)."]}, "run_times": ["search for the interface's forms with the learned potentials PET-MAD-XS and PET-MAD, 2 runs (84 atoms): 401 to 441 s each on 16 vCPUs (AMD EPYC).", "r²SCAN relaxation of a bulk crystal, in our DFT code, 2 runs (2 to 4 atoms): 8 to 9 s each on 8 vCPUs (AMD EPYC).", "r²SCAN relaxation, in our DFT code, 9 runs (81 to 85 atoms): 35 to 124 s each on 16 vCPUs (AMD EPYC).", "anneals by molecular dynamics, and relaxations with a learned potential, and not DFT, 5 runs (81 to 85 atoms): 288 to 383 s each on one shared H100.", "r²SCAN relaxation, in our DFT code, 16 runs (81 to 121 atoms): 12 to 24 s each on one H200.", "r²SCAN relaxation, in our DFT code, 2 runs (84 to 119 atoms): 10 to 13 s each on one H100.", "r²SCAN single point, in our DFT code, 6 runs (84 to 120 atoms): 8 to 168 s each on one H200.", "search for the second interface's translation with the learned potential PET-MAD (120 atoms): 35 s on 8 vCPUs (AMD EPYC).", "search for vacancies and extra atoms with the learned potential PET-MAD (120 atoms): 113 s on 16 vCPUs (AMD EPYC).", "r²SCAN+rVV10 relaxation of a bulk crystal, in our DFT code (4 atoms): 9 s on 8 vCPUs (AMD EPYC).", "r²SCAN+rVV10 single point, in our DFT code, 3 runs (120 atoms): 63 to 81 s each on one H200.", "PBEsol relaxation of a bulk crystal, in our DFT code (4 atoms): 7 s on 8 vCPUs (AMD EPYC).", "PBEsol single point, in our DFT code, 3 runs (120 atoms): 27 to 47 s each on one H200.", "RPBE relaxation of a bulk crystal, in our DFT code (4 atoms): 9 s on 8 vCPUs (AMD EPYC).", "RPBE single point, in our DFT code, 3 runs (120 atoms): 30 to 62 s each on one H200."]}